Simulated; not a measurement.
{"material": "Pnma La₂TiO₅(001) on Fm-3m PbSe(110)", "family": "junctions of semiconductors and insulators", "design": {"substrate": "PbSe", "film": "La2TiO5", "fit": 1}, "method": "One abrupt interface between two stoichiometric slabs in vacuum, at 0 K, with the film strained to the substrate. Indices are on the axes of each space group's standard setting. Each crystal was relaxed beforehand in r²SCAN+rVV10 in VASP. The learned potential PET-MAD ranked its faces and endings, and with D3 chose the arrangement, and but for magnetic metals and some other magnets set the film's thinning and inner displacements and each slab's far face, which DFT holds as they are. r²SCAN+rVV10 in our DFT code (PAW, 480 eV, dipole correction) relaxed up to 6 Å on each side of the interface, and the same atoms of each slab alone, for up to three pairs of endings. The values are those of the pair with the highest work of separation less the cost of its two cuts, which is the potential's less what the bare slabs gain in DFT. Band edges are those of the unstrained bulk crystals in HSE06, plus any spin–orbit shift, lined up by the atoms' potentials in each slab's middle, and followed to the interface along any field there. The spin–orbit shifts of PbSe are HSE06's own, on that build. They're how far the whole zone's edges move, against the mean potential, when the coupling is turned on. The spin–orbit shifts of La₂TiO₅ are from r²SCAN in VASP.", "check_against_measurements": {"summary": "The valence offsets were compared with published measurements on 103 pairs, whatever face was measured, and the conduction offsets on 40, many of them derived from measured gaps. They were 0.91 and 0.93 eV off (root mean square). Half of the valence offsets were within 0.38 eV, but 19 missed by over 1 eV, and the worst by 3.9 eV. Sorted afterwards, those with a face that is said to be made neutral by a partly filled plane, or with a warning of a field, did no better than predicting no change, and those with a gap of over 6 eV were about 1.2 eV off. The work and the dipole are unchecked. About a fifth of the library was added after this comparison: most of its magnets, ordered alloys and semimetals, every crystal of over 24 atoms, and those with Pr, Nd or a noble gas.", "properties": {"valence offset": {"bar": "missed, with a mean error in a change of 0.92 eV, against a bar of 0.35 and 1.76 for predicting no change", "least_change_taken_as_resolved": "0.95 eV"}, "conduction offset": {"bar": "missed, with a mean error in a change of 0.70 eV, against a bar of 0.35 and 1.42 for predicting no change", "least_change_taken_as_resolved": "0.95 eV"}}}, "known_limit": "Our DFT code often warns that a k-mesh, which is shifted off Γ, lacks the crystal's symmetry. For 107 bulk crystals with that warning, the HSE06 gaps were within 0.1 eV of VASP's. Its effect on the slabs is untested.", "warnings": ["Only those faces of La₂TiO₅ that have small cells were tried, so it may have one of lower energy.", "Nothing tests how far the two crystals would react in time, or whether this interface could be grown. Other faces, endings or oxygen contents can give very different values."], "caution": "Some of these results are doubtful; see the notes after them.", "substrate": {"formula": "PbSe", "space_group": "Fm-3m", "lattice_lengths_A": [6.145, 6.145, 6.145], "face": "(110)", "cells_in_the_ending": 1, "outer_planes_before_relaxing": "PbSe, PbSe at 2.2 Å", "on_the_relaxed_bare_face": "each element's outermost atom lies at a depth of 0.0 Å for Se and 0.0 Å for Pb", "hse06_gap_eV": 0.15, "r2scan_rvv10_gap_without_spin_orbit_coupling_eV": 0.57, "spin_orbit_coupling_included": true, "bare_ionisation_energy_eV": 4.62, "bare_electron_affinity_eV": 4.47}, "film": {"formula": "La2TiO5", "space_group": "Pnma", "lattice_lengths_A": [10.996, 3.919, 11.378], "face": "(001)", "cells_in_the_ending": 1, "outer_planes_before_relaxing": "O, La at 0.3 Å, TiO₂ at 1.0 Å, O at 1.5 Å", "on_the_relaxed_bare_face": "each element's outermost atom lies at a depth of 0.0 Å for O, 0.2 Å for La and 0.9 Å for Ti", "note": "The lattice lengths are the unstrained crystal's, and the bare levels the strained film's.", "hse06_gap_eV": 5.09, "r2scan_rvv10_gap_without_spin_orbit_coupling_eV": 3.82, "spin_orbit_coupling_included": true, "bare_ionisation_energy_eV": 6.08, "bare_electron_affinity_eV": 0.99}, "fit": "2 cells of La₂TiO₅(001) on 3 of PbSe(110), with [010] along [1-1-2], in 80.1 Å² and 194 atoms; the film is strained by −3.2% and −4.0% in the plane and +4.7% along its normal", "values": {"valence_offset_eV": null, "conduction_offset_eV": null, "work_of_separation_J_per_m2": null, "shortest_distance_across_A": null, "interface_dipole_eV": null, "alignment": null}, "standard_errors": {}, "definitions": {"valence_offset_eV": "The film's valence edge less the substrate's.", "conduction_offset_eV": "The film's conduction edge less the substrate's.", "work_of_separation_J_per_m2": "The energy to part the interface into two relaxed slabs, with the film still strained.", "shortest_distance_across_A": "The shortest distance between an atom of the substrate and one of the film.", "interface_dipole_eV": "How far joining raises the film's levels against the substrate's, from where a common vacuum level puts them."}, "search": ["PbSe ends, before relaxing and in one cell of its face, in PbSe, PbSe at 2.2 Å", "La₂TiO₅ ends, before relaxing and in one cell of its face, in O, La at 0.3 Å, TiO₂ at 1.0 Å, O at 1.5 Å"], "other_endings": null, "bonding": null, "structure": {"cell_A": [[4.345, 6.145, 0.0], [-8.69, 6.145, 0.0], [0.0, 0.0, 60.48]], "symbols": "Pb Se Pb Se Pb Se Pb Se Pb Se Pb Se Pb Se Pb Se Pb Se Pb Se Pb Se Pb Se Pb Se Pb Se Pb Se Pb Se Pb Se Pb Se Pb Se Pb Se Pb Se Pb Se Pb Se Pb Se Pb Se Pb Se Pb Se Pb Se Pb Se Pb Se Pb Se Pb Se Pb Se O La O O Ti O La O O La O Ti O O La O O La O O Ti O La O O La O Ti O O La O O La O O Ti O La O O La O Ti O O La O O La O O Ti O La O O La O Ti O O La O O La O O Ti O La O O La O Ti O O La O O La O O Ti O La O O La O Ti O O La O O La O O Ti O La O O La O Ti O O La O O La O O Ti O La O O La O Ti O O La O", "substrate_atoms": 66, "positions_from_the_learned_potential_A": [[-4.34, 6.34, 7.04], [-4.35, 9.13, 7.0], [-2.18, 9.23, 8.94], [-2.17, 6.14, 8.97], [-4.34, 6.17, 11.35], [-4.34, 9.18, 11.35], [-2.17, 9.22, 13.43], [-2.17, 6.14, 13.43], [-4.35, 6.14, 15.61], [-4.35, 9.22, 15.61], [-2.17, 9.22, 17.78], [-2.17, 6.14, 17.78], [-4.35, 6.14, 19.95], [-4.35, 9.22, 19.95], [-2.17, 9.22, 22.13], [-2.17, 6.14, 22.13], [-4.25, 6.18, 24.21], [-4.39, 9.2, 24.32], [-2.23, 9.39, 26.67], [-2.13, 6.14, 26.29], [-4.15, 5.77, 28.78], [-4.43, 9.14, 28.38], [0.0, 0.2, 7.04], [-0.0, 2.99, 7.0], [2.17, 3.08, 8.94], [-6.52, 6.14, 8.97], [0.0, 0.03, 11.35], [0.0, 3.04, 11.35], [2.17, 3.07, 13.43], [-6.52, 6.14, 13.43], [0.0, 0.0, 15.61], [0.0, 3.07, 15.61], [2.17, 3.07, 17.78], [-6.52, 6.14, 17.78], [0.0, 0.0, 19.95], [0.0, 3.07, 19.95], [2.17, 3.07, 22.13], [-6.52, 6.14, 22.13], [4.26, 6.17, 24.27], [-0.05, 3.01, 24.18], [-6.5, 9.13, 26.58], [-6.74, 6.14, 27.51], [-0.41, 0.97, 29.57], [0.54, 3.44, 29.26], [0.0, 6.34, 7.04], [-0.0, 9.13, 7.0], [-2.18, 3.08, 8.94], [2.17, 6.14, 8.97], [0.0, 6.17, 11.35], [0.0, 9.18, 11.35], [-2.17, 3.07, 13.43], [2.17, 6.14, 13.43], [0.0, 6.14, 15.61], [-4.35, 3.07, 15.61], [-2.17, 3.07, 17.78], [2.17, 6.14, 17.78], [0.0, 6.14, 19.95], [-4.35, 3.07, 19.95], [-2.17, 3.07, 22.13], [2.17, 6.14, 22.13], [0.05, 6.11, 24.34], [-4.24, 3.06, 24.33], [-2.26, 3.05, 26.44], [2.12, 6.11, 26.5], [-0.08, 6.25, 28.35], [0.1, 9.06, 28.69], [1.97, 7.04, 53.48], [1.99, 4.73, 53.33], [-4.48, 11.61, 52.61], [-1.83, 9.73, 52.98], [-2.67, 8.02, 52.52], [-1.33, 7.07, 51.98], [0.98, 7.74, 51.46], [1.08, 5.37, 51.27], [-3.41, 8.54, 50.96], [-3.57, 10.96, 50.7], [-5.56, 10.06, 49.69], [1.7, 4.93, 49.49], [2.34, 6.78, 49.5], [-0.05, 8.47, 49.31], [-2.29, 7.74, 48.79], [-2.44, 10.16, 48.49], [1.35, 5.18, 47.68], [1.18, 7.6, 47.39], [-1.05, 6.87, 46.86], [-3.39, 8.52, 46.65], [-2.75, 10.37, 46.62], [-4.15, 11.31, 46.17], [2.35, 4.45, 45.47], [2.28, 6.82, 45.34], [-2.06, 9.89, 44.88], [-1.99, 7.52, 44.75], [0.2, 8.24, 44.05], [1.6, 7.3, 43.6], [0.96, 5.45, 43.57], [-5.39, 9.94, 43.37], [-3.17, 10.67, 42.84], [-3.0, 8.25, 42.55], [1.85, 7.13, 41.72], [2.02, 4.7, 41.43], [-4.44, 11.58, 40.9], [-2.1, 9.92, 40.7], [-2.75, 8.07, 40.67], [-1.34, 7.14, 40.21], [0.85, 7.86, 39.52], [0.91, 5.49, 39.39], [-3.43, 8.56, 38.93], [-3.5, 10.93, 38.8], [-5.69, 10.21, 38.11], [1.6, 5.0, 37.65], [2.24, 6.85, 37.62], [-0.09, 8.52, 37.41], [-2.32, 7.78, 36.89], [-2.49, 10.2, 36.59], [1.31, 5.21, 35.79], [1.11, 7.65, 35.45], [-1.15, 6.89, 35.01], [-3.69, 8.75, 34.75], [-2.82, 10.49, 34.77], [-4.15, 11.64, 34.59], [2.6, 4.32, 33.84], [2.18, 6.66, 33.37], [-2.17, 10.01, 33.01], [-2.16, 7.61, 32.85], [0.17, 8.34, 32.67], [1.4, 7.38, 31.9], [0.5, 5.92, 31.14], [-5.19, 10.05, 31.83], [-3.03, 10.52, 30.79], [-3.11, 8.23, 30.92], [-0.2, 3.97, 53.48], [-0.18, 1.65, 53.33], [-6.65, 8.53, 52.61], [-4.01, 6.66, 52.98], [-4.85, 4.95, 52.52], [-3.5, 4.0, 51.98], [-1.19, 4.67, 51.46], [-1.1, 2.29, 51.27], [-5.58, 5.46, 50.96], [-5.75, 7.89, 50.7], [-7.73, 6.99, 49.69], [-0.47, 1.86, 49.49], [0.17, 3.71, 49.5], [-2.22, 5.4, 49.31], [-4.46, 4.67, 48.79], [-4.61, 7.09, 48.49], [-0.83, 2.1, 47.68], [-1.0, 4.53, 47.39], [-3.22, 3.8, 46.86], [-5.56, 5.45, 46.65], [-4.92, 7.3, 46.62], [-6.32, 8.24, 46.17], [0.18, 1.38, 45.47], [0.11, 3.75, 45.34], [-4.23, 6.82, 44.88], [-4.17, 4.45, 44.75], [-1.98, 5.17, 44.05], [-0.57, 4.23, 43.6], [-1.21, 2.38, 43.57], [-7.57, 6.86, 43.37], [-5.34, 7.6, 42.84], [-5.17, 5.17, 42.55], [-0.32, 4.06, 41.72], [-0.15, 1.63, 41.43], [-6.61, 8.51, 40.9], [-4.28, 6.85, 40.7], [-4.92, 5.0, 40.67], [-3.52, 4.06, 40.21], [-1.33, 4.78, 39.52], [-1.26, 2.42, 39.39], [-5.61, 5.49, 38.93], [-5.67, 7.86, 38.8], [-7.86, 7.14, 38.11], [-0.58, 1.93, 37.65], [0.07, 3.78, 37.62], [-2.27, 5.44, 37.41], [-4.5, 4.7, 36.89], [-4.66, 7.13, 36.59], [-0.88, 2.14, 35.75], [-1.01, 4.55, 35.49], [-3.2, 3.86, 34.98], [-5.56, 5.46, 34.81], [-5.08, 7.35, 34.79], [-6.6, 8.23, 34.51], [0.07, 1.43, 33.42], [0.21, 3.87, 33.15], [-4.45, 6.96, 33.06], [-4.27, 4.6, 32.85], [-2.02, 5.18, 32.03], [-0.54, 4.36, 31.58], [-1.51, 2.36, 31.46], [-7.71, 6.82, 31.4], [-5.46, 7.88, 31.02], [-5.21, 5.43, 30.79]], "relaxed_positions_A": [[-4.34, 6.34, 7.04], [-4.35, 9.13, 7.0], [-2.18, 9.23, 8.94], [-2.17, 6.14, 8.97], [-4.34, 6.17, 11.35], [-4.34, 9.18, 11.35], [-2.17, 9.22, 13.43], [-2.17, 6.14, 13.43], [-4.35, 6.14, 15.61], [-4.35, 9.22, 15.61], [-2.17, 9.22, 17.78], [-2.17, 6.14, 17.78], [-4.35, 6.14, 19.95], [-4.35, 9.22, 19.95], [-2.17, 9.22, 22.13], [-2.17, 6.14, 22.13], [-4.25, 6.19, 24.2], [-4.37, 9.21, 24.31], [-2.23, 9.39, 26.66], [-2.14, 6.13, 26.28], [-4.13, 5.78, 28.77], [-4.43, 9.09, 28.36], [0.0, 0.2, 7.04], [-0.0, 2.99, 7.0], [2.17, 3.08, 8.94], [-6.52, 6.14, 8.97], [0.0, 0.03, 11.35], [0.0, 3.04, 11.35], [2.17, 3.07, 13.43], [-6.52, 6.14, 13.43], [0.0, 0.0, 15.61], [0.0, 3.07, 15.61], [2.17, 3.07, 17.78], [-6.52, 6.14, 17.78], [0.0, 0.0, 19.95], [0.0, 3.07, 19.95], [2.17, 3.07, 22.13], [-6.52, 6.14, 22.13], [4.25, 6.17, 24.26], [-0.04, 3.02, 24.19], [-6.51, 9.13, 26.58], [-6.76, 6.12, 27.55], [-0.44, 1.0, 29.57], [0.57, 3.45, 29.27], [0.0, 6.34, 7.04], [-0.0, 9.13, 7.0], [-2.18, 3.08, 8.94], [2.17, 6.14, 8.97], [0.0, 6.17, 11.35], [0.0, 9.18, 11.35], [-2.17, 3.07, 13.43], [2.17, 6.14, 13.43], [0.0, 6.14, 15.61], [-4.35, 3.07, 15.61], [-2.17, 3.07, 17.78], [2.17, 6.14, 17.78], [0.0, 6.14, 19.95], [-4.35, 3.07, 19.95], [-2.17, 3.07, 22.13], [2.17, 6.14, 22.13], [0.05, 6.11, 24.33], [-4.26, 3.07, 24.32], [-2.26, 3.05, 26.41], [2.13, 6.1, 26.49], [-0.08, 6.24, 28.33], [0.12, 9.05, 28.69], [1.97, 7.05, 53.48], [1.99, 4.74, 53.33], [-4.49, 11.62, 52.61], [-1.84, 9.74, 52.98], [-2.68, 8.03, 52.52], [-1.33, 7.08, 51.98], [0.97, 7.75, 51.46], [1.07, 5.38, 51.27], [-3.41, 8.55, 50.97], [-3.58, 10.97, 50.71], [-5.56, 10.07, 49.7], [1.7, 4.94, 49.49], [2.33, 6.79, 49.5], [-0.06, 8.48, 49.31], [-2.3, 7.75, 48.79], [-2.45, 10.17, 48.49], [1.34, 5.19, 47.68], [1.17, 7.61, 47.39], [-1.06, 6.88, 46.87], [-3.39, 8.54, 46.65], [-2.75, 10.39, 46.63], [-4.16, 11.32, 46.17], [2.34, 4.46, 45.48], [2.27, 6.83, 45.35], [-2.07, 9.9, 44.89], [-2.0, 7.53, 44.76], [0.19, 8.25, 44.05], [1.59, 7.31, 43.6], [0.95, 5.46, 43.57], [-5.4, 9.95, 43.37], [-3.18, 10.68, 42.84], [-3.0, 8.26, 42.55], [1.85, 7.14, 41.72], [2.02, 4.71, 41.43], [-4.44, 11.59, 40.9], [-2.11, 9.93, 40.7], [-2.76, 8.08, 40.67], [-1.35, 7.15, 40.21], [0.84, 7.87, 39.52], [0.91, 5.5, 39.39], [-3.44, 8.57, 38.93], [-3.51, 10.94, 38.8], [-5.7, 10.22, 38.11], [1.59, 5.01, 37.65], [2.23, 6.86, 37.62], [-0.1, 8.53, 37.42], [-2.33, 7.79, 36.89], [-2.5, 10.21, 36.59], [1.31, 5.22, 35.78], [1.11, 7.66, 35.43], [-1.16, 6.9, 35.01], [-3.72, 8.78, 34.74], [-2.81, 10.49, 34.76], [-4.15, 11.64, 34.57], [2.6, 4.33, 33.85], [2.19, 6.67, 33.35], [-2.17, 10.01, 33.0], [-2.14, 7.6, 32.82], [0.19, 8.33, 32.7], [1.41, 7.38, 31.88], [0.48, 5.93, 31.15], [-5.2, 10.03, 31.83], [-3.05, 10.53, 30.79], [-3.11, 8.23, 30.92], [-0.21, 3.98, 53.48], [-0.19, 1.66, 53.33], [-6.66, 8.54, 52.61], [-4.01, 6.67, 52.98], [-4.86, 4.96, 52.52], [-3.51, 4.01, 51.98], [-1.2, 4.68, 51.46], [-1.1, 2.31, 51.27], [-5.59, 5.47, 50.97], [-5.75, 7.9, 50.71], [-7.74, 7.0, 49.7], [-0.48, 1.87, 49.49], [0.16, 3.72, 49.5], [-2.23, 5.41, 49.31], [-4.47, 4.68, 48.79], [-4.62, 7.1, 48.49], [-0.83, 2.11, 47.68], [-1.0, 4.54, 47.39], [-3.23, 3.81, 46.87], [-5.57, 5.46, 46.65], [-4.93, 7.31, 46.63], [-6.33, 8.25, 46.17], [0.17, 1.39, 45.48], [0.1, 3.76, 45.35], [-4.24, 6.83, 44.89], [-4.17, 4.46, 44.76], [-1.98, 5.18, 44.05], [-0.58, 4.24, 43.6], [-1.22, 2.39, 43.57], [-7.57, 6.87, 43.37], [-5.35, 7.61, 42.84], [-5.18, 5.18, 42.55], [-0.33, 4.07, 41.72], [-0.16, 1.64, 41.43], [-6.62, 8.52, 40.9], [-4.28, 6.86, 40.7], [-4.93, 5.01, 40.67], [-3.52, 4.07, 40.21], [-1.33, 4.79, 39.52], [-1.27, 2.43, 39.39], [-5.61, 5.5, 38.93], [-5.68, 7.87, 38.8], [-7.87, 7.15, 38.11], [-0.58, 1.94, 37.65], [0.06, 3.79, 37.62], [-2.27, 5.45, 37.42], [-4.5, 4.71, 36.89], [-4.67, 7.14, 36.59], [-0.89, 2.15, 35.74], [-1.02, 4.56, 35.47], [-3.21, 3.86, 34.98], [-5.56, 5.46, 34.8], [-5.07, 7.35, 34.78], [-6.58, 8.24, 34.45], [0.07, 1.44, 33.43], [0.21, 3.88, 33.15], [-4.42, 6.95, 33.06], [-4.26, 4.59, 32.84], [-2.02, 5.19, 32.06], [-0.56, 4.35, 31.58], [-1.5, 2.41, 31.47], [-7.74, 6.82, 31.39], [-5.46, 7.88, 31.03], [-5.21, 5.44, 30.77]], "largest_force_eV_per_A": 0.055}, "notes_on_the_results": {"warnings": ["Spin–orbit coupling may close or invert PbSe's gap, so its edges may be out by a few tenths of an eV.", "In the slab of La₂TiO₅, the elements' potentials have shifted from the bulk's by amounts that differ by 0.31 eV, and their mean places its edges.", "The joined cell has rearranged, moving an atom of Pb in PbSe by 1.4 Å, and another search could end elsewhere.", "The comparison with measurements had no search of the whole zone, and took every spin–orbit shift from r²SCAN, so it doesn't test how the edges of PbSe are found here."], "why_null": "Values of valence_offset_eV, conduction_offset_eV, work_of_separation_J_per_m2, shortest_distance_across_A, interface_dipole_eV, alignment, other_endings and bonding that aren't known to be sound are left out."}, "run_times": ["structure search with the learned potential PET-MAD and D3 (194 atoms): 642 s on 16 vCPUs (AMD EPYC).", "r²SCAN+rVV10 potentials and edges of a bulk crystal in our DFT code, 2 runs (2 to 32 atoms): 4 to 9 s each on 16 vCPUs (AMD EPYC).", "HSE06 band edges of a bulk crystal in our DFT code (2 atoms): 6 s on 16 vCPUs (AMD EPYC).", "HSE06 band edges of a bulk crystal in our DFT code (32 atoms): 17 s on 60 vCPUs (AMD EPYC).", "r²SCAN+rVV10 relaxation of a slab in our DFT code, 5 runs (66 to 194 atoms): 53 to 2,130 s each on 16 vCPUs (Intel Xeon).", "r²SCAN+rVV10 single point of a slab in our DFT code, 5 runs (66 to 194 atoms): 75 to 742 s each on 16 vCPUs (AMD EPYC, Intel Xeon).", "HSE06 band edges of PbSe, at listed points and over the zone, in our DFT code (2 atoms): 9 s on 16 vCPUs (Intel Xeon).", "HSE06 band edges of PbSe over the zone, without and with spin–orbit coupling, each started from r²SCAN, in our DFT code (2 atoms): 41 s on 16 vCPUs (Intel Xeon).", "HSE06 band edges of La₂TiO₅, at listed points and over the zone, in our DFT code (32 atoms): 58 s on 16 vCPUs (AMD EPYC)."]}